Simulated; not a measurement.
{"property": "how strain changes a point defect's energies", "host": "germanium", "formula": "Ge", "defect": "Al on a site of Ge paired with N on a site of Ge", "symbol": "Al_Ge–N_Ge", "method": "Plane-wave PAW DFT, in a supercell of 256 sites with one k-point away from Γ, Gaussian smearing of 0.01 eV and no symmetry, at 0 K and without vibrations, dispersion or spin–orbit coupling. Each charge starts from its own lowest site, structure and spin, which a search of many sites, rebonded shapes and random moves had found in r²SCAN and HSE06, without strain and with an older build. HSE06 relaxed the atoms to 0.005 eV/Å without strain, and to 0.01 at each strain of the series. DD-r²SCAN and r²SCAN each moved the atoms again, without strain. Each method has its own lattice and elastic constants, and its cutoff's middle is 510 eV in HSE06, 570 eV in DD-r²SCAN and 570 eV in r²SCAN. DD-r²SCAN is a dielectric-dependent global hybrid on r²SCAN, whose 5.8% of exact exchange is the inverse of r²SCAN's optical permittivity. Each relaxed cell was searched for lower electronic states. A strained one starts from the unstrained structure and magnetic order, so another form may come lower under strain. Dipoles come from the stress less the perfect supercell's, averaged over the defect's own symmetry. Charged formation energies have Kumagai and Oba's correction, with r²SCAN's static permittivity and its slope in the strain. Their dipoles take the band edge's own slope, in place of the program's estimated offset.", "known_error": "Against measurements, and as a share of their mean size, HSE06 missed the volumes of 12 dopants in Si, Ge, GaAs and diamond by 20% on average, the pressure shifts of 16 levels in Si, Ge, GaAs and InP by 19%, and the traceless dipoles of 6 defects in Si and diamond by 26%, with every clear sign right. Most of those levels' shifts are largely the band's own. No other host was checked, and so no oxide or nitride.", "definitions": "Strain and stress are positive in tension. The conventional cell's a lies along x and its b in the plane of x and y, and tensors are listed as xx, yy, zz, yz, xz and xy. The elastic dipole is minus the formation energy's slope in the strain, with the atoms' chemical potentials fixed. The relaxation volume is that energy's slope in the pressure, where 1 Å³ is 6.24 meV/GPa. It's the crystal's change of volume at a fixed number of sites. An atom's listed neighbours are only its nearest, and may leave out bonds that are over about a tenth longer. A charged defect's values depend on where its electrons go, and have the Fermi level tied to the valence band's top unless they name the conduction band. Where a strain splits either edge, dipoles and slopes take its mean, while the series takes the highest valence state and the lowest conduction one. Germanium's gap and conduction edge are taken at L, as in the real crystal, though a method can put Γ lower. Under biaxial strain the crystal is a film on the named plane with a free face, and under uniaxial stress a bar along the named direction with free sides, both by linear elasticity. Slopes are for the printed orientation under each equivalent plane or direction. The series takes at each sign the one that lowers the energy most, as if the defect could turn. Each charge is oriented and turned by itself, so the difference of two charges' printed slopes needn't be a level's.", "notes": ["In this host relaxation volumes, and the slopes that follow from them, depend on the supercell's size. In r²SCAN a larger supercell changed 9 of 13 tested states' relaxation volumes in this host by 12 to 36%.", "At a biaxial strain of -2% in HSE06, the charge -2 may have changed its form, as an atom moved 0.36 Å."], "host_crystal": {"space_group": "Fd-3m", "a_b_c_Å": {"HSE06": [5.686, 5.686, 5.686], "DD-r²SCAN": [5.667, 5.667, 5.667], "r²SCAN": [5.676, 5.676, 5.676]}, "volume_per_atom_Å3": {"HSE06": 22.98, "DD-r²SCAN": 22.75, "r²SCAN": 22.86}, "bulk_modulus_GPa": {"HSE06": 72, "DD-r²SCAN": 74, "r²SCAN": 72}, "elastic_constants_in_HSE06_GPa": {"C11": 128, "C12": 44, "C44": 68}, "band_gap_eV": {"HSE06": 0.74, "DD-r²SCAN": 0.67, "r²SCAN": 0.43}, "gap_under_pressure_meV_per_GPa": {"HSE06": 51.2, "DD-r²SCAN": 48.4, "r²SCAN": 46.5}, "dipole_to_add_per_unit_charge_for_the_conduction_band_in_HSE06_eV": [3.7, 3.7, 3.7, 0.0, 0.0, 0.0]}, "states": [{"charge": 0, "net_spin_μB": 0, "structure_in_HSE06": {"point_group_within_0.04_Å": "3m", "in_words": "One Al has 1 N at 2.02 Å and 3 Ge at 2.53 Å, and lies 0.50 Å from a site of Ge, which in the perfect crystal has 4 neighbours at a mean 2.46 Å. One N has 1 Al at 2.02 Å and 3 Ge at 2.11 Å, and lies on a site of Ge, which in the perfect crystal has 4 neighbours at a mean 2.46 Å. The host's other largest moves are Ge by 0.34 Å, Ge by 0.34 Å and Ge by 0.34 Å.", "nearest_atoms_Å": ["Al 0.58 0.58 0.58", "N -0.58 -0.58 -0.58", "Ge 0.67 -1.78 -1.78", "Ge -1.78 0.67 -1.78", "Ge -1.78 -1.78 0.67", "Ge -0.55 2.19 2.19", "Ge 2.19 -0.55 2.19", "Ge 2.19 2.19 -0.55"]}, "Bader_charges_and_volumes_in_HSE06": "Al +1.99 e and 8.2 Å³; N -1.67 e and 17.1 Å³", "elastic_dipole_eV": {"HSE06": [-12.2, -12.2, -12.2, -0.3, -0.3, -0.3], "DD-r²SCAN": [-11.8, -11.8, -11.8, -0.4, -0.4, -0.4], "r²SCAN": [-11.5, -11.5, -11.5, -0.4, -0.4, -0.4]}, "relaxation_volume_Å3": {"HSE06": -27.0, "DD-r²SCAN": -25.6, "r²SCAN": -25.7}, "slopes_of_the_formation_energy": {"meV_per_%_of_biaxial_strain": {"(0 0 1), (0 1 0), (1 0 0)": {"HSE06": 159, "DD-r²SCAN": 154, "r²SCAN": 150}}, "meV_per_%_of_strain_under_uniaxial_stress": {"[1 1 0], [0 1 1], [1 0 1]": {"HSE06": 81, "DD-r²SCAN": 79, "r²SCAN": 78}, "[1 -1 0], [1 0 -1], [0 1 -1]": {"HSE06": 75, "DD-r²SCAN": 71, "r²SCAN": 69}}}}, {"charge": -2, "net_spin_μB": 0, "structure_in_HSE06": {"point_group_within_0.04_Å": "m", "in_words": "One N has 1 Al at 1.89 Å and 2 Ge at 1.90 Å, and lies 0.86 Å from a site of Ge, which in the perfect crystal has 4 neighbours at a mean 2.46 Å. One Al has 1 N at 1.89 Å and 3 Ge at 2.51 to 2.56 Å, and lies 0.59 Å from a site of Ge, which in the perfect crystal has 4 neighbours at a mean 2.46 Å. The host's other largest moves are Ge by 0.37 Å and Ge by 0.37 Å.", "nearest_atoms_Å": ["N 0.36 0.80 0.36", "Al -0.36 -0.80 -0.36", "Ge -0.50 1.57 1.87", "Ge 1.87 1.57 -0.50", "Ge -2.00 0.16 -2.00", "Ge 0.79 -2.51 -1.88", "Ge -1.88 -2.51 0.79"]}, "Bader_charges_and_volumes_in_HSE06": "N -1.80 e and 17.2 Å³; Al +2.06 e and 7.6 Å³", "elastic_dipole_eV": {"HSE06": [-9.6, -5.9, -9.6, -6.9, 4.8, -6.9], "DD-r²SCAN": [-9.3, -5.8, -9.3, -6.9, 4.9, -6.9], "r²SCAN": [-9.0, -5.8, -9.0, -6.7, 4.9, -6.7]}, "relaxation_volume_Å3": {"HSE06": -18.6, "DD-r²SCAN": -17.7, "r²SCAN": -17.6}, "relaxation_volume_with_the_Fermi_level_at_the_conduction_band_Å3": {"HSE06": -35.0, "DD-r²SCAN": -33.2, "r²SCAN": -32.5}, "slopes_of_the_formation_energy": {"meV_per_%_of_biaxial_strain": {"(0 0 1), (1 0 0)": {"HSE06": 88, "DD-r²SCAN": 87, "r²SCAN": 85}, "(0 1 0)": {"HSE06": 152, "DD-r²SCAN": 146, "r²SCAN": 139}}, "meV_per_%_of_strain_under_uniaxial_stress": {"[1 1 0], [0 1 1]": {"HSE06": 114, "DD-r²SCAN": 113, "r²SCAN": 110}, "[1 -1 0], [0 1 -1]": {"HSE06": -28, "DD-r²SCAN": -29, "r²SCAN": -27}, "[1 0 -1]": {"HSE06": 123, "DD-r²SCAN": 121, "r²SCAN": 118}, "[1 0 1]": {"HSE06": 25, "DD-r²SCAN": 21, "r²SCAN": 19}}}}], "levels": [{"transition": "(0/-2)", "above_the_valence_band_eV": {"HSE06": 0.5, "DD-r²SCAN": 0.41, "r²SCAN": 0.29}, "growth_of_its_distance_from_the_valence_band_meV_per_GPa": {"HSE06": 26, "DD-r²SCAN": 25, "r²SCAN": 25}, "growth_of_its_distance_from_the_conduction_band_meV_per_GPa": {"HSE06": 25, "DD-r²SCAN": 24, "r²SCAN": 21}}], "agreement_of_the_methods": "Each of the defect's volumes and slopes has 3 methods. Of the 14 that aren't close to zero, they agree on every sign, and their range is a median 6% of the largest size. They agree on the order of the charges' volumes.", "series_in_HSE06": {"hydrostatic_pressure": {"volume_change_%": [-1.5, 0.0, 1.5], "pressure_GPa": [1.12, 0.0, -1.04], "band_gap_eV": [0.796, 0.74, 0.686], "charge_0": {"change_in_formation_energy_meV": [-188, 0, 178], "mean_distance_from_Al_to_its_1_nearest_N_Å": [2.017, 2.025, 2.032], "mean_distance_from_N_to_its_1_nearest_Al_Å": [2.017, 2.025, 2.032]}, "charge_-2": {"change_in_formation_energy_meV": [-135, 0, 121], "mean_distance_from_N_to_its_1_nearest_Al_Å": [1.88, 1.886, 1.891], "mean_distance_from_Al_to_its_1_nearest_N_Å": [1.88, 1.886, 1.891]}, "(0/-2)_above_the_valence_band_eV": [0.528, 0.502, 0.473]}, "biaxial_strain_on_(0 0 1)_unless_another_is_named": {"strain_%": [-2.0, -1.0, 0.0, 1.0, 2.0], "stress_GPa": [-3.05, -1.47, 0.0, 1.36, 2.62], "volume_change_per_unit_strain": 1.3, "band_gap_eV": [0.714, 0.735, 0.74, 0.598, 0.45], "rise_of_the_valence_top_beyond_its_mean_slope_meV": [102, 49, 0, 90, 178], "what_spin–orbit_coupling_would_add_to_that_rise_meV": [1, 1, 0, -35, -53], "charge_0": {"change_in_formation_energy_meV": [-347, -166, 0, 152, 290], "mean_distance_from_Al_to_its_1_nearest_N_Å": [2.011, 2.019, 2.025, 2.031, 2.037], "mean_distance_from_N_to_its_1_nearest_Al_Å": [2.011, 2.019, 2.025, 2.031, 2.037]}, "charge_-2": {"plane": ["(0 1 0)", "(0 1 0)", null, "(0 0 1)", "(0 0 1)"], "change_in_formation_energy_meV": [-632, -277, 0, -102, -219], "mean_distance_from_N_to_its_1_nearest_Al_Å": [1.887, 1.886, 1.886, 1.892, 1.9], "mean_distance_from_Al_to_its_1_nearest_N_Å": [1.887, 1.886, 1.886, 1.892, 1.9]}, "(0/-2)_above_the_valence_band_eV": [0.36, 0.446, 0.502, 0.375, 0.247]}, "uniaxial_stress_along_[1 1 0]_unless_another_is_named": {"strain_%": [-1.0, 0.0, 1.0], "stress_GPa": [-1.42, 0.0, 1.35], "volume_change_per_unit_strain": 0.64, "band_gap_eV": [0.639, 0.74, 0.615], "rise_of_the_valence_top_beyond_its_mean_slope_meV": [68, 0, 43], "what_spin–orbit_coupling_would_add_to_that_rise_meV": [-26, 0, -11], "charge_0": {"direction": ["[1 1 0]", null, "[1 -1 0]"], "change_in_formation_energy_meV": [-84, 0, 71], "mean_distance_from_Al_to_its_1_nearest_N_Å": [2.016, 2.025, 2.023], "mean_distance_from_N_to_its_1_nearest_Al_Å": [2.016, 2.025, 2.023]}, "charge_-2": {"direction": ["[1 0 -1]", null, "[1 -1 0]"], "change_in_formation_energy_meV": [-264, 0, -120], "mean_distance_from_N_to_its_1_nearest_Al_Å": [1.884, 1.886, 1.887], "mean_distance_from_Al_to_its_1_nearest_N_Å": [1.884, 1.886, 1.887]}, "(0/-2)_above_the_valence_band_eV": [0.412, 0.502, 0.406]}}, "run_times": ["HSE06 relaxation and search for lower states of the perfect supercell, in the DFT code (256 atoms): 115 s on one H200.", "HSE06 relaxation and search for lower states, in the DFT code, 2 runs (256 atoms): 128 to 142 s each on one H100.", "HSE06 relaxations and searches for lower states under strain of the perfect supercell, in the DFT code, 2 runs (256 atoms): 223 to 445 s each on one H100.", "HSE06 relaxations and searches for lower states under strain of the perfect supercell, in the DFT code, 4 runs (256 atoms): 217 to 415 s each on one H200.", "HSE06 relaxations and searches for lower states under strain, in the DFT code, 2 runs (256 atoms): 980 to 1,093 s each on one H100.", "DD-r²SCAN relaxation and search for lower states of the perfect supercell, in the DFT code (256 atoms): 132 s on one H200.", "DD-r²SCAN relaxation and search for lower states, in the DFT code, 2 runs (256 atoms): 157 to 164 s each on one H100.", "r²SCAN relaxation and search for lower states of the perfect supercell, in the DFT code (256 atoms): 295 s on 32 vCPUs (AMD EPYC).", "r²SCAN relaxation and search for lower states, in the DFT code, 2 runs (256 atoms): 740 to 813 s each on 32 vCPUs (AMD EPYC 9755)."]}